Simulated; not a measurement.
{"material": "amorphous Al₄₈Si₄₂Mg₁₀ oxide", "family": "silicate, aluminate and oxynitride glasses", "design": {"Al": 48, "Mg": 10, "Sr": 0, "La": 0, "Y": 0, "Sc": 0, "Ta": 0, "Ti": 0, "nitrogen": 0}, "nominal_atomic_percent": {"Al": 18.05, "Si": 15.79, "Mg": 3.76, "O": 62.41}, "method": "One small cell of this glass, which a learned potential quenched from the melt. r²SCAN in the DFT code relaxed the atoms without spin, in a cell whose volume the potential had set, and HSE06 was run on the result. A gap lies between a cell's highest filled and lowest empty levels at Γ, so tail and defect states count. The formation energy is from the elements' crystals and O₂ and N₂ molecules, with no correction. The quench is many orders of magnitude faster than any real melt's, and the glass has no hydrogen or pores, so a deposited film may be denser or lighter. This composition may crystallise or unmix when it is really melted.", "check_against_measurements": "None of these values has been checked against measurements.", "atoms_in_the_cell": {"Al": 14, "Mg": 3, "O": 48, "Si": 12}, "shows_crystalline_order": false, "formation_energy_ev_per_atom": -3.016, "r2scan_gap_ev": 4.524, "hse06_gap_ev": 5.634, "relaxation": {"converged": true, "steps": 8, "energy_change_ev": -0.077, "largest_force_left_ev_per_angstrom": 0.026}, "structure_from_the_learned_potential": {"cubic_cell_side_angstrom": 10.007, "positions_angstrom": {"Al": [[7.982, 0.369, 8.095], [0.849, 9.376, 7.802], [5.767, 6.75, 0.738], [1.218, 8.602, 2.186], [1.089, 4.446, 5.677], [3.324, 7.8, 8.786], [3.593, 2.13, 5.129], [0.227, 5.793, 3.029], [1.25, 6.159, 8.407], [2.718, 5.984, 1.259], [6.096, 3.097, 3.555], [2.397, 3.216, 0.257], [3.364, 4.157, 6.999], [8.608, 7.291, 7.681]], "Mg": [[9.277, 3.881, 8.212], [3.676, 0.807, 2.676], [0.905, 7.654, 5.384]], "O": [[8.232, 3.688, 0.011], [6.036, 5.141, 0.269], [8.731, 6.444, 3.511], [2.905, 8.893, 2.708], [2.611, 6.29, 9.536], [9.848, 4.429, 2.102], [8.354, 1.708, 7.017], [6.944, 7.578, 1.676], [1.493, 0.749, 8.626], [1.13, 9.581, 6.109], [9.024, 7.292, 5.951], [1.617, 7.77, 7.792], [9.565, 3.703, 6.138], [1.756, 4.973, 7.251], [4.478, 5.312, 6.376], [0.615, 9.026, 3.811], [6.405, 3.0, 1.816], [2.415, 1.015, 4.347], [7.451, 8.575, 4.168], [4.148, 0.825, 8.906], [2.757, 4.317, 1.486], [8.351, 0.872, 9.679], [3.411, 3.37, 8.733], [6.664, 6.368, 5.296], [9.796, 1.458, 4.759], [6.416, 9.707, 7.854], [5.301, 9.146, 2.842], [9.525, 5.958, 8.409], [4.295, 8.111, 7.332], [9.561, 1.923, 1.652], [5.098, 7.836, 9.551], [2.51, 3.435, 5.535], [4.45, 2.413, 6.746], [5.972, 2.776, 9.101], [9.151, 8.981, 7.999], [7.477, 2.748, 4.618], [5.341, 4.628, 3.938], [7.715, 0.098, 2.083], [4.276, 7.081, 4.352], [1.315, 6.823, 2.02], [2.731, 1.543, 0.906], [2.717, 8.946, 0.008], [6.935, 7.154, 7.933], [4.235, 6.826, 1.774], [1.078, 5.79, 4.588], [0.691, 3.465, 9.749], [4.748, 1.975, 3.854], [0.128, 9.41, 1.124]], "Si": [[0.963, 0.358, 4.712], [5.751, 8.25, 8.042], [6.931, 8.842, 2.652], [6.588, 3.653, 0.377], [9.567, 3.37, 0.972], [4.631, 2.253, 8.374], [7.949, 7.121, 4.713], [8.7, 2.377, 5.569], [5.161, 5.798, 5.006], [2.716, 0.49, 9.641], [4.177, 7.944, 2.998], [8.952, 0.505, 1.097]]}}, "structure_relaxed_by_dft": {"cubic_cell_side_angstrom": 10.007, "positions_angstrom": {"Al": [[7.961, 0.365, 8.099], [0.815, 9.379, 7.792], [5.785, 6.742, 0.745], [1.231, 8.606, 2.15], [1.087, 4.46, 5.672], [3.343, 7.819, 8.828], [3.608, 2.141, 5.126], [0.212, 5.788, 3.002], [1.254, 6.194, 8.413], [2.738, 5.97, 1.27], [6.107, 3.092, 3.552], [2.402, 3.227, 0.27], [3.357, 4.162, 7.003], [8.587, 7.296, 7.668]], "Mg": [[9.299, 3.918, 8.207], [3.698, 0.777, 2.687], [0.851, 7.673, 5.301]], "O": [[8.234, 3.676, 9.992], [6.028, 5.126, 0.263], [8.749, 6.493, 3.485], [2.906, 8.875, 2.753], [2.632, 6.273, 9.538], [9.816, 4.411, 2.097], [8.37, 1.708, 7.028], [6.963, 7.571, 1.684], [1.477, 0.73, 8.636], [1.08, 9.561, 6.091], [9.012, 7.283, 5.94], [1.633, 7.812, 7.862], [9.556, 3.729, 6.144], [1.753, 5.001, 7.248], [4.458, 5.323, 6.371], [0.601, 9.078, 3.762], [6.444, 2.985, 1.818], [2.425, 1.011, 4.366], [7.375, 8.538, 4.197], [4.112, 0.828, 8.878], [2.775, 4.304, 1.517], [8.297, 0.836, 9.704], [3.409, 3.38, 8.736], [6.706, 6.264, 5.295], [9.82, 1.499, 4.768], [6.395, 9.713, 7.85], [5.298, 9.176, 2.78], [9.53, 5.976, 8.406], [4.282, 8.142, 7.357], [9.58, 1.906, 1.632], [5.112, 7.836, 9.561], [2.502, 3.427, 5.55], [4.466, 2.445, 6.744], [5.954, 2.751, 9.12], [9.125, 8.979, 7.994], [7.479, 2.767, 4.634], [5.299, 4.598, 3.931], [7.759, 0.09, 2.141], [4.372, 7.101, 4.346], [1.321, 6.819, 2.007], [2.722, 1.544, 0.903], [2.743, 8.958, 0.075], [6.911, 7.156, 7.913], [4.243, 6.819, 1.784], [1.085, 5.784, 4.557], [0.696, 3.475, 9.752], [4.763, 1.952, 3.85], [0.127, 9.397, 1.09]], "Si": [[0.959, 0.371, 4.707], [5.742, 8.258, 8.05], [6.937, 8.837, 2.665], [6.593, 3.637, 0.373], [9.561, 3.361, 0.955], [4.62, 2.255, 8.365], [7.941, 7.1, 4.707], [8.7, 2.385, 5.581], [5.182, 5.773, 5.004], [2.705, 0.487, 9.645], [4.209, 7.95, 2.993], [8.95, 0.493, 1.102]]}}, "run_times": ["a learned potential's quench at 7 K/ps in LAMMPS, 4 melts to a run, 4 runs (399 atoms): 2,573 to 4,144 s each on 4 vCPUs (AMD EPYC).", "a learned potential's quench of 6 small cells in LAMMPS (80 atoms): 173 s on 4 vCPUs (AMD EPYC).", "r²SCAN relaxation, 6 runs (77 to 80 atoms): 23 to 47 s each on 16 vCPUs (Intel Xeon).", "r²SCAN single point, 6 runs (77 to 80 atoms): 8 to 18 s each on 16 vCPUs (Intel Xeon).", "HSE06 single point, 6 runs (77 to 80 atoms): 19 to 35 s each on 16 vCPUs (Intel Xeon)."]}